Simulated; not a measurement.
{"reaction": "IrCl(CO)3 + HN(CH3)2 → Ir(N(CH3)2)(CO)3 + HCl", "what": "Protolysis in the gas: the N(CH3)2 of HN(CH3)2 takes the place of Cl on Ir, and that leaves with its H.", "about": "One reaction of two uncharged molecules in the gas. The first is a precursor for atomic layer or chemical vapour deposition, a fragment of one or the product of its earlier exchanges, and the other a co-reactant, etchant, by-product or radical that it may meet. Such reactions run where doses overlap, and are only analogues of those on a surface. The reaction was listed by rule, so the same pair may react faster in another way, and its molecules may never have been made. Each is taken as a monomer, though some, such as BH3 and many of Al's, dimerise. Formulas show which atoms are joined, and no multiple bonds.", "method": {"program": "PySCF 2.15.1, in Gaussian basis sets with density fitting. Elements beyond Kr have scalar-relativistic core potentials, and lighter ones no relativity.", "search": "The learned potential OrbMol-v2 searched each molecule's shapes, conformers and spins. It sought the path from random guesses with the bonds half made, and by drawing the free molecules together, and followed each saddle down on both sides. Isomers of one complex are taken to interconvert freely.", "structures": "The lowest few forms of each molecule and the lowest path's saddles were relaxed in ωB97X-D3(BJ), in def2-TZVP with def2-SVP on C and H. So were that path's intermediates, and the reactants' complex and the deepest one where the potential binds them by over 34 kJ/mol, in one whole spin. That functional also gave the harmonic vibrations (by finite differences), the dipoles, the Mayer bond orders and the Hirshfeld charges, whose free atoms are spherical, spin-restricted Hartree–Fock ones.", "energies": "Single points on those structures in def2-TZVPD, with no counterpoise correction. ωB97M-V is the main method, and each molecule has the spin that is lowest in it. Open shells are unrestricted, and so is a singlet saddle, pair's complex or molecule with a partly filled d shell, where ωB97X-D3(BJ) finds that lower. Those states were tested for stability only in that functional, from which the others start. The d⁰ molecules of Cr, Ru and Os were tested too, unless a doubt says otherwise, but are taken as open shells only where all four functionals prefer that by 8 kJ/mol or more, since exact exchange favours it. Other singlet molecules are restricted and untested. r²SCAN has no exact exchange, and usually puts barriers too low. Spin–orbit coupling is left out, but for the levels of free O, OH and halogen atoms, which are from separate first-order PBE0 runs in our DFT code.", "CCSD(T)": "On restricted Hartree–Fock orbitals with a frozen core, in def2-TZVPP, plus MP2's change on going to def2-QZVPP. It isn't extrapolated to a complete basis. Transition metals' outer s and p shells, and the d shells of Ga to Br and In to I, are correlated in these valence bases with no counterpoise correction, which overbinds their saddles and complexes (by up to 26 kJ/mol, or 39%, in a few tests in MP2).", "thermal_terms": "Ideal gases at 1 bar, of rigid rotors with unscaled harmonic vibrations, each in one conformer. The entropy of modes under about 100 cm⁻¹ is damped by Grimme's formula. All the methods share these terms.", "rates": "Transition-state theory from the free reactants over each saddle, with Eckart's tunnelling. That is in series with their meeting, as hard spheres 5 Å across, and with the products' parting, by detailed balance with such a meeting (or for a single product, with its falling apart at kT/h). They're forward rates, in the limit of high pressure, with any complex in a steady state. An error of 10 kJ/mol changes one eightfold at 300 °C. The shared entropies' error can be tenfold too, and isn't in the spread."}, "known_errors": ["Against measurements on small molecules, ωB97M-V missed three of our five marks. Its reaction enthalpies are off by 7 kJ/mol on average (8%) in 27 cases with no transition metal, which passed, and by 20 (24%) in 14 with one, which missed. Its 16 rates of abstraction are off threefold on average, which passed. Its 12 other rates are off twentyfold, and their changes between like cases by 106%, which missed. The worst are its only two of transition metals: Ti(NMe2)4 with NH3 is ten million times too slow, for no known reason, and Fe(CO)4 with H2, which changes spin, 20,000 times too fast. Its 20 activation energies are off by 7 kJ/mol (42%), which missed. In that order CCSD(T), which lacks that Ti case, is off by 6%, 16%, elevenfold, eightfold and 21%. Four more cases have no calculated rate. Nearly all the rates are of silanes and germanes, and none is of Mo, W, Ru, Rh or Ir, nor of an exchange between centres, a silylation, an addition to an oxo or a transfer of O.", "In 47 random cases with a rate, most of them small, a separate search from other random starts gave one over ten times higher in 1 (2%), by 300,000 times, and over ten times lower in 2.", "DFT refines only the potential's lowest saddle for a stage, unless that fails. "], "molecules": {"IrCl(CO)3": {"spin": "singlet", "reacting_bonds": ["Ir–Cl 2.33 Å, order 0.75"], "charges_e": ["Ir -0.00"], "dipole_D": 2.78, "symmetry_number": 2}, "HN(CH3)2": {"spin": "singlet", "reacting_bonds": ["H–N 1.01 Å, order 0.98"], "dipole_D": 1.07, "symmetry_number": 1}, "Ir(N(CH3)2)(CO)3": {"spin": "singlet", "reacting_bonds": ["Ir–N 1.98 Å, order 0.78"], "charges_e": ["Ir +0.05"], "dipole_D": 1.33, "symmetry_number": 1}, "HCl": {"spin": "singlet", "reacting_bonds": ["H–Cl 1.28 Å, order 0.99"], "dipole_D": 1.26, "symmetry_number": 1}}, "reaction_enthalpy_at_298_K_kJ_mol": {"ωB97M-V": 101.1, "PW6B95-D3(BJ)": 95.1, "PBE0-D3(BJ)": 88.7, "r²SCAN-D4": 75.4, "CCSD(T)": 83.0, "range": "25.7 kJ/mol, 29% of their mean size", "signs": "agree"}, "of_which_zero_point_kJ_mol": -11.7, "reaction_entropy_at_298_K_J_mol_K": -30.0, "ωB97M-V_reaction_free_energy_at_1_bar_kJ_mol": {"100 °C": 112.5, "200 °C": 115.6, "300 °C": 118.5, "400 °C": 121.3}, "paths": [{"whole_spin": "singlet", "tries": 64, "path": "The lowest found. A lower one may exist.", "stages": [{"no_barrier": "On the potential the free products can fall together into the reactants' complex with no barrier. ωB97X-D3(BJ) single points at 21 places on that approach, from +9 to -165 kJ/mol over those molecules in their lowest spins, show none over 4 kJ/mol, though one between two of them wouldn't show, and that functional and basis tend to bind more than ωB97M-V does."}], "lowest_complexes_found": [{"what": "the reactants' complex", "enthalpy_over_the_free_reactants_at_298_K_kJ_mol": {"ωB97M-V": -35.0, "PW6B95-D3(BJ)": -26.7, "PBE0-D3(BJ)": -39.9, "r²SCAN-D4": -46.9, "range": "20.2 kJ/mol, 54% of their mean size", "signs": "agree"}, "entropy_at_298_K_J_mol_K": -164.7, "parting": ["Ir–Cl 2.38 Å, order 0.67", "H–N 1.02 Å, order 0.94"], "forming": ["Ir–N 2.34 Å, order 0.18", "H–Cl 2.59 Å, order 0.04"], "charge_on_the_first_reactants_atoms_e": -0.2}]}], "rates": {"no_saddle": "The methods enter only by the reaction's free energy, so their agreement says nothing of the rate's error.", "°C": [100, 200, 300, 400], "log10_rate_constant_cm3_per_molecule_and_s": {"ωB97M-V": [-25.2, -22.1, -20.1, -18.7], "PW6B95-D3(BJ)": [-24.3, -21.5, -19.6, -18.2], "PBE0-D3(BJ)": [-23.4, -20.8, -19.0, -17.7], "r²SCAN-D4": [-21.6, -19.3, -17.8, -16.7], "CCSD(T)": [-22.6, -20.1, -18.5, -17.3], "range": [3.6, 2.8, 2.3, 2.0]}, "ωB97M-V_log10_chance_per_collision": [-15.7, -12.7, -10.8, -9.4], "ωB97M-V_limited_at_300_°C_by": "the products' parting, so this is only a ceiling, and the need to line up can make the real rate far lower"}, "run_times": ["search over shapes, conformers and spins, with the learned potential OrbMol-v2, 4 runs (2 to 16 atoms): 10 to 59 s each on 4 vCPUs (AMD EPYC, Intel Xeon).", "ωB97X-D3(BJ) relaxations and vibrations, and single points in four functionals, in PySCF (8 atoms): 3,676 s on 16 vCPUs (Intel Xeon).", "ωB97X-D3(BJ) relaxations and vibrations, and single points in four functionals, in PySCF, 2 runs (2 to 10 atoms): 8 to 95 s each on 4 vCPUs (AMD EPYC).", "ωB97X-D3(BJ) relaxations and vibrations, and single points in four functionals, in PySCF (16 atoms): 1,113 s on 8 vCPUs (AMD EPYC).", "search for a reaction's path, with the learned potential OrbMol-v2 (18 atoms): 704 s on 16 vCPUs (AMD EPYC).", "ωB97X-D3(BJ) single points along a path, in PySCF (18 atoms): 594 s on 16 vCPUs (AMD EPYC).", "ωB97X-D3(BJ) relaxation of a complex, its vibrations, and single points in four functionals, in PySCF (18 atoms): 1,673 s on 16 vCPUs (AMD EPYC).", "CCSD(T) in a triple-zeta basis, and MP2 in that and a quadruple-zeta one, in PySCF (8 atoms): 1,254 s on 16 vCPUs (AMD EPYC).", "CCSD(T) in a triple-zeta basis, and MP2 in that and a quadruple-zeta one, in PySCF, 2 runs (2 to 10 atoms): 4 to 91 s each on 4 vCPUs (AMD EPYC).", "CCSD(T) in a triple-zeta basis, and MP2 in that and a quadruple-zeta one, in PySCF (16 atoms): 3,580 s on 32 vCPUs (AMD EPYC)."]}